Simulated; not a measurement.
{"series": "The head-to-tail 90° wall on (011), a twin that exchanges b and c, by the operation (a,c,b), moving so that each oxygen stays within its own tetrahedron of cations, in HfO₂, on its own relaxed lattice, with a defect at (0.5, 0, 0.5) and (0.25, −0.25, 0.75) of the non-polar parent's cell, in a supercell of 264 sites", "what_changes": "the defect", "about": "These values are gathered from the members' own records, and the series may have further members that aren't given here. A pair of members is compared in the methods that have both. The methods disagree on it if two put it in opposite orders, each by more than any stated margin, and it's otherwise too close to tell if one is within that margin. Signs are counted likewise. A percentage is null where the mean size is within the margin. Agreement between methods doesn't show that they're right.", "quantities": [{"quantity": "the defect's binding energy to the wall, in eV", "methods_and_checks": ["Plane-wave PAW DFT at 0 K in the DFT code. The structures are r²SCAN+rVV10's, and the other methods are single points on those, scaled to their own lattices. No measured binding energy was found. In cells of 1.5 to 2.25 times the area, those of 54 cases in wurtzites changed on average by 7% of their mean size (one more took another form), three in PbTiO₃ by 27% and nine in HfO₂ by 23%."], "members": [{"member": "Al in place of Hf paired with a vacancy of O, with a charge of +1", "note": "The potential steps by 0.10 V at the wall, and the periodic cell distorts that, which can move this charged defect's energies by about 0.05 eV. At 3 of its places the flat wall was no minimum, and all or part of it moved with no barrier.", "r²SCAN+rVV10": 0.487, "r²SCAN": 0.436, "PBEsol": 0.436, "LDA": 0.481, "HSE06": 0.419}, {"member": "La in place of Hf paired with a vacancy of O, with a charge of +1", "note": "The potential steps by 0.10 V at the wall, and the periodic cell distorts that, which can move this charged defect's energies by about 0.05 eV. At 3 of its places the flat wall was no minimum, and all or part of it moved with no barrier.", "r²SCAN+rVV10": 0.896, "r²SCAN": 0.855, "PBEsol": 0.838, "LDA": 0.882, "HSE06": 0.847}, {"member": "Y in place of Hf paired with a vacancy of O, with a charge of +1", "note": "The potential steps by 0.10 V at the wall, and the periodic cell distorts that, which can move this charged defect's energies by about 0.05 eV. At 3 of its places the flat wall was no minimum, and all or part of it moved with no barrier.", "r²SCAN+rVV10": 0.966, "r²SCAN": 0.907, "PBEsol": 0.881, "LDA": 0.946, "HSE06": 0.878}], "agreement": {"margin": 0.02, "all methods": {"on_each_member's_sign": {"agree": 3, "disagree": 0}, "on_each_pair's_order": {"agree": 3, "disagree": 0}}, "r²SCAN against r²SCAN+rVV10": {"on_each_member's_sign": {"agree": 3, "disagree": 0}, "on_each_pair's_order": {"agree": 3, "disagree": 0}, "mean_difference": -0.0503, "mean_absolute_difference_as_percent_of_the_mean_size": 6.4, "mean_absolute_difference_in_changes_between_members_as_percent_of_their_mean_size": 3.8}, "PBEsol against r²SCAN+rVV10": {"on_each_member's_sign": {"agree": 3, "disagree": 0}, "on_each_pair's_order": {"agree": 3, "disagree": 0}, "mean_difference": -0.0647, "mean_absolute_difference_as_percent_of_the_mean_size": 8.3, "mean_absolute_difference_in_changes_between_members_as_percent_of_their_mean_size": 7.1}, "LDA against r²SCAN+rVV10": {"on_each_member's_sign": {"agree": 3, "disagree": 0}, "on_each_pair's_order": {"agree": 3, "disagree": 0}, "mean_difference": -0.0133, "mean_absolute_difference_as_percent_of_the_mean_size": 1.7, "mean_absolute_difference_in_changes_between_members_as_percent_of_their_mean_size": 2.9}, "HSE06 against r²SCAN+rVV10": {"on_each_member's_sign": {"agree": 3, "disagree": 0}, "on_each_pair's_order": {"agree": 3, "disagree": 0}, "mean_difference": -0.0683, "mean_absolute_difference_as_percent_of_the_mean_size": 8.7, "mean_absolute_difference_in_changes_between_members_as_percent_of_their_mean_size": 8.1}}}, {"quantity": "the highest climb to pass the defect, in the harder direction, less the clean wall's barrier, in eV", "methods_and_checks": ["Plane-wave PAW DFT at 0 K in the DFT code. The structures are r²SCAN+rVV10's, and the other methods are single points on those, scaled to their own lattices. These barriers are for a periodic cell, and none has been checked against a measurement. In AlN eight defects' effects on one changed by 100% of their mean size, on average, in a cell of twice the area."], "members": [{"member": "Al in place of Hf paired with a vacancy of O, with a charge of +1", "note": "The potential steps by 0.10 V at the wall, and the periodic cell distorts that, which can move this charged defect's energies by about 0.05 eV. At 3 of its places the flat wall was no minimum, and all or part of it moved with no barrier. The wall rested on only one side of the defect, so no band passes it, and the highest climb is only an estimate from the clean barrier. Switching carries one part of the defect along, and a wall that leaves it behind wasn't calculated.", "r²SCAN+rVV10": 1.445, "r²SCAN": 1.367, "PBEsol": 1.33, "LDA": 1.437, "HSE06": 1.346}, {"member": "La in place of Hf paired with a vacancy of O, with a charge of +1", "note": "The potential steps by 0.10 V at the wall, and the periodic cell distorts that, which can move this charged defect's energies by about 0.05 eV. At 3 of its places the flat wall was no minimum, and all or part of it moved with no barrier. The wall rested on only one side of the defect, so no band passes it, and the highest climb is only an estimate from the clean barrier. Switching carries one part of the defect along, and a wall that leaves it behind wasn't calculated.", "r²SCAN+rVV10": 1.222, "r²SCAN": 1.133, "PBEsol": 1.109, "LDA": 1.209, "HSE06": 1.087}, {"member": "Y in place of Hf paired with a vacancy of O, with a charge of +1", "note": "The potential steps by 0.10 V at the wall, and the periodic cell distorts that, which can move this charged defect's energies by about 0.05 eV. At 3 of its places the flat wall was no minimum, and all or part of it moved with no barrier. The wall rested on only one side of the defect, so no band passes it, and the highest climb is only an estimate from the clean barrier. Switching carries one part of the defect along, and a wall that leaves it behind wasn't calculated.", "r²SCAN+rVV10": 1.065, "r²SCAN": 0.985, "PBEsol": 0.979, "LDA": 1.07, "HSE06": 0.965}], "agreement": {"margin": 0.02, "all methods": {"on_each_member's_sign": {"agree": 3, "disagree": 0}, "on_each_pair's_order": {"agree": 3, "disagree": 0}}, "r²SCAN against r²SCAN+rVV10": {"on_each_member's_sign": {"agree": 3, "disagree": 0}, "on_each_pair's_order": {"agree": 3, "disagree": 0}, "mean_difference": -0.0823, "mean_absolute_difference_as_percent_of_the_mean_size": 6.6, "mean_absolute_difference_in_changes_between_members_as_percent_of_their_mean_size": 2.9}, "PBEsol against r²SCAN+rVV10": {"on_each_member's_sign": {"agree": 3, "disagree": 0}, "on_each_pair's_order": {"agree": 3, "disagree": 0}, "mean_difference": -0.105, "mean_absolute_difference_as_percent_of_the_mean_size": 8.4, "mean_absolute_difference_in_changes_between_members_as_percent_of_their_mean_size": 7.6}, "LDA against r²SCAN+rVV10": {"on_each_member's_sign": {"agree": 3, "disagree": 0}, "on_each_pair's_order": {"agree": 3, "disagree": 0}, "mean_difference": -0.00533, "mean_absolute_difference_as_percent_of_the_mean_size": 0.7, "mean_absolute_difference_in_changes_between_members_as_percent_of_their_mean_size": 4.7}, "HSE06 against r²SCAN+rVV10": {"on_each_member's_sign": {"agree": 3, "disagree": 0}, "on_each_pair's_order": {"agree": 3, "disagree": 0}, "mean_difference": -0.111, "mean_absolute_difference_as_percent_of_the_mean_size": 8.9, "mean_absolute_difference_in_changes_between_members_as_percent_of_their_mean_size": 9.5}}}]}